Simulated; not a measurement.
{"material": "P-1 HfZrO₄(101) [baddeleyite (-101)] on C2/m HgCdO₂(11-1)", "family": "junctions of semiconductors and insulators", "design": {"substrate": "HgCdO2", "film": "HfZrO4", "fit": 1}, "method": "One abrupt interface between two stoichiometric slabs in vacuum, at 0 K, with the film strained to the substrate. Indices are on the axes of each space group's standard setting. Each crystal was relaxed beforehand in r²SCAN+rVV10 in VASP. The learned potential PET-MAD ranked its faces and endings, and with D3 chose the arrangement, and but for magnetic metals and some other magnets set the film's thinning and inner displacements and each slab's far face, which DFT holds as they are. r²SCAN+rVV10 in our DFT code (PAW, 480 eV, dipole correction) relaxed up to 6 Å on each side of the interface, and the same atoms of each slab alone, for up to three pairs of endings. The values are those of the pair with the highest work of separation less the cost of its two cuts, which is the potential's less what the bare slabs gain in DFT. Band edges are those of the unstrained bulk crystals in HSE06, plus any spin–orbit shift from r²SCAN in VASP, lined up by the atoms' potentials in each slab's middle, and followed to the interface along any field there.", "check_against_measurements": {"summary": "The valence offsets were compared with published measurements on 103 pairs, whatever face was measured, and the conduction offsets on 40, many of them derived from measured gaps. They were 0.91 and 0.93 eV off (root mean square). Half of the valence offsets were within 0.38 eV, but 19 missed by over 1 eV, and the worst by 3.9 eV. Sorted afterwards, those with a face that is said to be made neutral by a partly filled plane, or with a warning of a field, did no better than predicting no change, and those with a gap of over 6 eV were about 1.2 eV off. The work and the dipole are unchecked. About a fifth of the library was added after this comparison: most of its magnets, ordered alloys and semimetals, every crystal of over 24 atoms, and those with Pr, Nd or a noble gas.", "properties": {"valence offset": {"bar": "missed, with a mean error in a change of 0.92 eV, against a bar of 0.35 and 1.76 for predicting no change", "least_change_taken_as_resolved": "0.95 eV"}, "conduction offset": {"bar": "missed, with a mean error in a change of 0.70 eV, against a bar of 0.35 and 1.42 for predicting no change", "least_change_taken_as_resolved": "0.95 eV"}}}, "known_limit": "Our DFT code often warns that a k-mesh, which is shifted off Γ, lacks the crystal's symmetry. For 107 bulk crystals with that warning, the HSE06 gaps were within 0.1 eV of VASP's. Its effect on the slabs is untested.", "warnings": ["Under this face, HfZrO₄'s ordered cell has planes with unlike shares of Hf and Zr, where a random alloy's are alike. So its bare levels and the values belong to this ordering and ending, and needn't be the alloy's.", "HfZrO₄ is a small ordered cell, which stands for a crystal whose mixed atoms are usually disordered. Its gap and band edges may differ from a random one's by a few tenths of an eV.", "Nothing tests how far the two crystals would react in time, or whether this interface could be grown. Other faces, endings or oxygen contents can give very different values."], "caution": "Some of these results are doubtful; see the notes after them.", "substrate": {"formula": "HgCdO2", "space_group": "C2/m", "lattice_lengths_A": [6.019, 3.463, 6.466], "face": "(11-1)", "cells_in_the_ending": 1, "outer_planes_before_relaxing": "O, HgCd at 0.6 Å, O at 1.1 Å, O at 2.8 Å", "on_the_relaxed_bare_face": "each element's outermost atom lies at a depth of 0.0 Å for O, 0.4 Å for Hg and 0.5 Å for Cd", "hse06_gap_eV": 1.85, "r2scan_rvv10_gap_without_spin_orbit_coupling_eV": 0.79, "spin_orbit_coupling_included": true, "bare_ionisation_energy_eV": 6.23, "bare_electron_affinity_eV": 4.38}, "film": {"formula": "HfZrO4", "space_group": "P-1", "lattice_lengths_A": [5.118, 5.194, 5.295], "face": "(101)", "cells_in_the_ending": 1, "outer_planes_before_relaxing": "O, HfO at 0.7 Å, HfO at 1.1 Å, O₂ at 1.9 Å (the cut goes through a plane of O₂, and leaves it partly filled, with O)", "on_the_relaxed_bare_face": "each element's outermost atom lies at a depth of 0.0 Å for O, 0.9 Å for Hf and 2.6 Å for Zr", "note": "The lattice lengths are the unstrained crystal's, and the bare levels the strained film's.", "hse06_gap_eV": 5.37, "r2scan_rvv10_gap_without_spin_orbit_coupling_eV": 4.29, "spin_orbit_coupling_included": true, "bare_ionisation_energy_eV": 7.6, "bare_electron_affinity_eV": 2.23}, "fit": "2 cells of HfZrO₄(101) on 3 of HgCdO₂(11-1), with [10-1] along [112], in 69.1 Å² and 216 atoms; the film is strained by +2.1% and −3.3% in the plane and +0.7% along its normal", "values": {"valence_offset_eV": -0.44, "conduction_offset_eV": 3.08, "work_of_separation_J_per_m2": 1.42, "shortest_distance_across_A": 2.1, "interface_dipole_eV": 0.92, "alignment": "straddling (type I), with the lower conduction edge in HgCdO₂ and the higher valence edge in HgCdO₂"}, "standard_errors": {}, "definitions": {"valence_offset_eV": "The film's valence edge less the substrate's.", "conduction_offset_eV": "The film's conduction edge less the substrate's.", "work_of_separation_J_per_m2": "The energy to part the interface into two relaxed slabs, with the film still strained.", "shortest_distance_across_A": "The shortest distance between an atom of the substrate and one of the film.", "interface_dipole_eV": "How far joining raises the film's levels against the substrate's, from where a common vacuum level puts them."}, "search": ["the learned potential PET-MAD, with D3's dispersion, relaxed 32 placings of 2 pairs of endings, and has a work of separation of 1.42 J/m² for this one", "HgCdO₂ ends, before relaxing and in one cell of its face, in O, HgCd at 0.6 Å, O at 1.1 Å, O at 2.8 Å", "HfZrO₄ ends, before relaxing and in one cell of its face, in O, HfO at 0.7 Å, HfO at 1.1 Å, O₂ at 1.9 Å (the cut goes through a plane of O₂, and leaves it partly filled, with O)", "HfZrO₄'s indices are on its ordered cell's axes, and its (101) is the (-101) face of its parent baddeleyite"], "other_endings": ["in the same DFT with HfZrO₄ ending in O, ZrO at 0.7 Å, ZrO at 1.1 Å, O₂ at 1.9 Å (the cut goes through a plane of O₂, and leaves it partly filled, with O), which ranks 0.17 J/m² behind: valence offset −0.48 eV, conduction offset +3.04 eV, dipole +0.83 eV and work of separation 1.24 J/m², with a bare ionisation energy of 7.54 eV for HfZrO₄ and Zr–O nearest across (its joined cell's furthest atom, of O, moved 0.44 Å)"], "bonding": "shortest distance across 2.10 Å (Hf–O, the film's atom first); contacts within 1.17 times their covalent radii and 0.7 Å of both atoms' shortest: Hf–O 4.3 per nm² at 2.10–2.30 Å, O–Cd 2.9 per nm² at 2.15–2.16 Å, Hf–Hg 1.4 per nm² at 3.53 Å", "structure": {"cell_A": [[-0.345, 6.635, 0.0], [-10.416, 0.0, 0.0], [0.0, 0.0, 56.0]], "symbols": "O Hg Cd O O Hg Cd O O Hg Cd O O Hg Cd O O Hg Cd O O Hg Cd O O Hg Cd O O Hg Cd O O Hg Cd O O Hg Cd O O Hg Cd O O Hg Cd O O Hg Cd O O Hg Cd O O Hg Cd O O Hg Cd O O Hg Cd O O Hg Cd O O Hg Cd O O Hg Cd O O Hg Cd O O Hg Cd O O Hg Cd O O Hg Cd O O Zr O O Zr O O Hf O O Hf O O Zr O O Zr O O Hf O O Hf O O Zr O O Zr O O Hf O O Hf O O Zr O O Zr O O Hf O O Hf O O Zr O O Zr O O Hf O O Hf O O Zr O O Zr O O Hf O O Hf O O Zr O O Zr O O Hf O O Hf O O Zr O O Zr O O Hf O O Hf O O Zr O O Zr O O Hf O O Hf O O Zr O O Zr O O Hf O O Hf O", "substrate_atoms": 96, "positions_from_the_learned_potential_A": [[-5.1, 5.25, 6.97], [-4.9, 0.54, 7.34], [-6.82, 3.95, 7.47], [-5.07, 2.47, 7.77], [-6.82, 4.14, 9.74], [-6.99, 6.04, 10.21], [-5.08, 2.71, 10.14], [-6.82, 1.31, 10.68], [-5.08, 3.07, 12.41], [-5.25, 4.97, 12.98], [-6.82, 1.65, 12.98], [-5.08, 0.24, 13.54], [-6.81, 2.07, 15.24], [-6.98, 3.97, 15.81], [-5.07, 0.66, 15.81], [-7.15, 5.88, 16.37], [-5.06, 1.08, 18.08], [-5.23, 2.98, 18.64], [-7.14, 6.3, 18.64], [-5.4, 4.88, 19.2], [-6.79, 0.08, 20.91], [-6.96, 1.99, 21.47], [-5.4, 5.3, 21.47], [-7.13, 3.89, 22.04], [-5.44, 5.63, 23.72], [-5.23, 0.86, 24.27], [-7.15, 4.18, 24.29], [-5.38, 2.74, 24.84], [-7.01, 4.49, 26.52], [-7.16, 6.36, 27.09], [-5.28, 3.06, 27.08], [-3.44, 1.76, 27.86], [-1.63, 5.25, 6.97], [-1.43, 0.54, 7.34], [-3.35, 3.95, 7.47], [-1.59, 2.47, 7.77], [-3.34, 4.14, 9.74], [-3.52, 6.04, 10.21], [-1.61, 2.71, 10.14], [-3.35, 1.31, 10.68], [-1.61, 3.07, 12.41], [-1.78, 4.97, 12.98], [-3.34, 1.65, 12.98], [-1.61, 0.24, 13.54], [-3.34, 2.07, 15.24], [-3.51, 3.97, 15.81], [-1.6, 0.66, 15.81], [-3.68, 5.88, 16.37], [-1.59, 1.08, 18.08], [-1.76, 2.98, 18.64], [-3.67, 6.3, 18.64], [-1.93, 4.88, 19.2], [-3.32, 0.08, 20.91], [-3.49, 1.99, 21.47], [-1.93, 5.3, 21.47], [-3.66, 3.89, 22.04], [-1.93, 5.71, 23.78], [-1.73, 0.97, 24.29], [-3.7, 4.27, 24.25], [-1.9, 2.89, 24.75], [-3.84, 4.66, 26.48], [-3.87, 6.51, 27.21], [-1.92, 3.47, 26.87], [-0.48, 1.93, 27.93], [-8.57, 5.25, 6.97], [-8.38, 0.54, 7.34], [-10.3, 3.95, 7.47], [-8.54, 2.47, 7.77], [-10.29, 4.14, 9.74], [-10.46, 6.04, 10.21], [-8.55, 2.71, 10.14], [-10.29, 1.31, 10.68], [-8.55, 3.07, 12.41], [-8.72, 4.97, 12.98], [-10.29, 1.65, 12.98], [-8.55, 0.24, 13.54], [-10.28, 2.07, 15.24], [-10.45, 3.97, 15.81], [-8.54, 0.66, 15.81], [-10.62, 5.88, 16.37], [-8.54, 1.08, 18.08], [-8.71, 2.98, 18.64], [-10.61, 6.3, 18.64], [-8.88, 4.88, 19.2], [-10.26, 0.08, 20.91], [-10.43, 1.99, 21.47], [-8.87, 5.3, 21.47], [-10.6, 3.89, 22.04], [-8.82, 5.72, 23.77], [-8.72, 0.94, 24.4], [-10.56, 4.34, 24.29], [-8.95, 2.81, 25.01], [-10.51, 4.87, 26.6], [-0.04, 0.08, 27.31], [-8.96, 3.34, 27.22], [-7.01, 1.62, 27.71], [-9.7, 1.04, 49.03], [-9.82, 2.79, 48.02], [-0.54, 4.71, 48.12], [-3.27, 4.4, 47.9], [-4.5, 6.22, 47.67], [-3.7, 1.61, 46.71], [-1.13, 2.52, 47.03], [-1.78, 4.52, 46.43], [-0.79, 6.45, 46.18], [-3.24, 6.02, 45.9], [-1.97, 1.3, 45.64], [-2.59, 3.27, 45.0], [-10.51, 4.27, 45.05], [-10.08, 6.17, 44.27], [-0.45, 1.52, 44.15], [-3.1, 1.05, 43.84], [-4.21, 3.04, 43.79], [-3.73, 4.95, 43.08], [-1.18, 6.02, 42.91], [-1.58, 1.32, 42.31], [-0.64, 3.26, 42.13], [-3.13, 2.78, 41.89], [-2.18, 4.72, 41.71], [-2.58, 0.02, 41.11], [-10.45, 1.09, 40.94], [-9.94, 3.01, 40.27], [-0.66, 4.98, 40.15], [-3.29, 4.51, 39.87], [-4.43, 6.48, 39.76], [-3.57, 1.76, 39.08], [-1.02, 2.83, 38.91], [-1.77, 4.77, 38.31], [-0.48, 0.08, 38.13], [-3.32, 6.23, 37.89], [-2.03, 1.54, 37.72], [-2.78, 3.47, 37.12], [-10.65, 4.54, 36.94], [-10.13, 6.47, 36.27], [-0.51, 1.8, 36.16], [-3.14, 1.33, 35.87], [-4.28, 3.3, 35.76], [-3.77, 5.22, 35.08], [-1.22, 6.29, 34.91], [-1.64, 1.56, 34.28], [-0.69, 3.5, 34.14], [-3.18, 3.05, 33.88], [-2.23, 5.0, 33.72], [-2.68, 0.27, 33.11], [-0.13, 1.35, 32.89], [-10.0, 3.25, 32.28], [-0.69, 5.2, 32.21], [-3.33, 4.78, 31.85], [-4.15, 0.13, 31.57], [-3.48, 2.06, 31.07], [-0.91, 3.1, 30.79], [-1.9, 5.07, 30.41], [-0.53, 0.2, 30.15], [-3.32, 6.49, 29.88], [-2.01, 1.8, 29.59], [-2.37, 3.84, 28.96], [-4.5, 1.04, 49.03], [-4.61, 2.79, 48.02], [-5.74, 4.71, 48.12], [-8.48, 4.4, 47.9], [-9.71, 6.22, 47.67], [-8.91, 1.61, 46.71], [-6.33, 2.52, 47.03], [-6.99, 4.52, 46.43], [-6.0, 6.45, 46.18], [-8.45, 6.02, 45.9], [-7.18, 1.3, 45.64], [-7.8, 3.27, 45.0], [-5.3, 4.27, 45.05], [-4.87, 6.17, 44.27], [-5.66, 1.52, 44.15], [-8.31, 1.05, 43.84], [-9.42, 3.04, 43.79], [-8.94, 4.95, 43.08], [-6.38, 6.02, 42.91], [-6.79, 1.32, 42.31], [-5.84, 3.26, 42.13], [-8.33, 2.78, 41.89], [-7.39, 4.72, 41.71], [-7.79, 0.02, 41.11], [-5.25, 1.09, 40.94], [-4.73, 3.01, 40.27], [-5.87, 4.98, 40.15], [-8.5, 4.51, 39.87], [-9.64, 6.48, 39.76], [-8.78, 1.76, 39.08], [-6.23, 2.83, 38.91], [-6.98, 4.77, 38.31], [-5.69, 0.08, 38.13], [-8.53, 6.23, 37.89], [-7.24, 1.54, 37.72], [-7.98, 3.47, 37.12], [-5.44, 4.54, 36.94], [-4.93, 6.47, 36.27], [-5.72, 1.8, 36.16], [-8.35, 1.33, 35.87], [-9.48, 3.3, 35.76], [-8.97, 5.22, 35.08], [-6.42, 6.29, 34.91], [-6.84, 1.57, 34.27], [-5.88, 3.5, 34.12], [-8.37, 3.05, 33.91], [-7.43, 5.0, 33.72], [-7.86, 0.25, 33.12], [-5.39, 1.38, 32.78], [-4.76, 3.26, 32.24], [-5.93, 5.19, 32.15], [-8.54, 4.76, 31.85], [-9.38, 0.11, 31.64], [-8.68, 2.03, 31.18], [-5.98, 3.18, 30.59], [-7.16, 5.04, 30.37], [-5.74, 0.18, 30.08], [-8.56, 6.5, 29.88], [-7.22, 1.76, 29.78], [-7.91, 3.67, 29.11]], "relaxed_positions_A": [[-5.1, 5.25, 6.97], [-4.9, 0.54, 7.34], [-6.82, 3.95, 7.47], [-5.07, 2.47, 7.77], [-6.82, 4.14, 9.74], [-6.99, 6.04, 10.21], [-5.08, 2.71, 10.14], [-6.82, 1.31, 10.68], [-5.08, 3.07, 12.41], [-5.25, 4.97, 12.98], [-6.82, 1.65, 12.98], [-5.08, 0.24, 13.54], [-6.81, 2.07, 15.24], [-6.98, 3.97, 15.81], [-5.07, 0.66, 15.81], [-7.15, 5.88, 16.37], [-5.06, 1.08, 18.08], [-5.23, 2.98, 18.64], [-7.14, 6.3, 18.64], [-5.4, 4.88, 19.2], [-6.79, 0.08, 20.91], [-6.96, 1.99, 21.47], [-5.4, 5.3, 21.47], [-7.13, 3.89, 22.04], [-5.44, 5.64, 23.7], [-5.22, 0.88, 24.27], [-7.14, 4.19, 24.3], [-5.37, 2.75, 24.84], [-7.01, 4.52, 26.5], [-7.16, 6.4, 27.08], [-5.28, 3.09, 27.1], [-3.43, 1.79, 27.84], [-1.63, 5.25, 6.97], [-1.43, 0.54, 7.34], [-3.35, 3.95, 7.47], [-1.59, 2.47, 7.77], [-3.34, 4.14, 9.74], [-3.52, 6.04, 10.21], [-1.61, 2.71, 10.14], [-3.35, 1.31, 10.68], [-1.61, 3.07, 12.41], [-1.78, 4.97, 12.98], [-3.34, 1.65, 12.98], [-1.61, 0.24, 13.54], [-3.34, 2.07, 15.24], [-3.51, 3.97, 15.81], [-1.6, 0.66, 15.81], [-3.68, 5.88, 16.37], [-1.59, 1.08, 18.08], [-1.76, 2.98, 18.64], [-3.67, 6.3, 18.64], [-1.93, 4.88, 19.2], [-3.32, 0.08, 20.91], [-3.49, 1.99, 21.47], [-1.93, 5.3, 21.47], [-3.66, 3.89, 22.04], [-1.93, 5.72, 23.76], [-1.73, 0.98, 24.29], [-3.7, 4.29, 24.25], [-1.89, 2.9, 24.73], [-3.84, 4.67, 26.47], [-3.87, 6.52, 27.23], [-1.92, 3.48, 26.86], [-0.46, 1.97, 27.9], [-8.57, 5.25, 6.97], [-8.38, 0.54, 7.34], [-10.3, 3.95, 7.47], [-8.54, 2.47, 7.77], [-10.29, 4.14, 9.74], [-10.46, 6.04, 10.21], [-8.55, 2.71, 10.14], [-10.29, 1.31, 10.68], [-8.55, 3.07, 12.41], [-8.72, 4.97, 12.98], [-10.29, 1.65, 12.98], [-8.55, 0.24, 13.54], [-10.28, 2.07, 15.24], [-10.45, 3.97, 15.81], [-8.54, 0.66, 15.81], [-10.62, 5.88, 16.37], [-8.54, 1.08, 18.08], [-8.71, 2.98, 18.64], [-10.61, 6.3, 18.64], [-8.88, 4.88, 19.2], [-10.26, 0.08, 20.91], [-10.43, 1.99, 21.47], [-8.87, 5.3, 21.47], [-10.6, 3.89, 22.04], [-8.82, 5.73, 23.75], [-8.72, 0.95, 24.39], [-10.56, 4.36, 24.3], [-8.94, 2.83, 24.99], [-10.51, 4.89, 26.57], [-0.03, 0.1, 27.31], [-8.95, 3.37, 27.22], [-7.0, 1.67, 27.68], [-9.7, 1.06, 48.99], [-9.81, 2.81, 47.98], [-0.53, 4.74, 48.08], [-3.26, 4.42, 47.86], [-4.49, 6.25, 47.63], [-3.69, 1.64, 46.67], [-1.12, 2.54, 46.99], [-1.77, 4.54, 46.39], [-0.78, 6.47, 46.14], [-3.23, 6.05, 45.86], [-1.96, 1.32, 45.6], [-2.58, 3.29, 44.96], [-10.5, 4.3, 45.01], [-10.07, 6.19, 44.23], [-0.44, 1.54, 44.11], [-3.09, 1.08, 43.8], [-4.2, 3.06, 43.75], [-3.72, 4.97, 43.04], [-1.17, 6.04, 42.87], [-1.57, 1.34, 42.27], [-0.63, 3.28, 42.09], [-3.12, 2.8, 41.85], [-2.17, 4.74, 41.67], [-2.58, 0.05, 41.07], [-10.45, 1.12, 40.9], [-9.93, 3.04, 40.23], [-0.65, 5.0, 40.11], [-3.28, 4.53, 39.83], [-4.42, 6.5, 39.71], [-3.57, 1.79, 39.04], [-1.02, 2.86, 38.87], [-1.76, 4.79, 38.27], [-0.47, 0.1, 38.09], [-3.31, 6.25, 37.85], [-2.02, 1.56, 37.68], [-2.77, 3.5, 37.08], [-10.64, 4.57, 36.9], [-10.13, 6.49, 36.23], [-0.5, 1.82, 36.12], [-3.13, 1.35, 35.83], [-4.27, 3.32, 35.72], [-3.76, 5.24, 35.04], [-1.21, 6.31, 34.87], [-1.64, 1.59, 34.25], [-0.69, 3.53, 34.1], [-3.17, 3.07, 33.83], [-2.22, 5.03, 33.69], [-2.67, 0.3, 33.07], [-0.13, 1.38, 32.84], [-9.99, 3.28, 32.25], [-0.68, 5.24, 32.17], [-3.33, 4.81, 31.81], [-4.15, 0.16, 31.56], [-3.47, 2.09, 31.04], [-0.91, 3.13, 30.76], [-1.89, 5.1, 30.38], [-0.52, 0.23, 30.09], [-3.31, 6.52, 29.84], [-2.01, 1.83, 29.59], [-2.36, 3.87, 28.93], [-4.49, 1.06, 48.99], [-4.6, 2.81, 47.98], [-5.74, 4.74, 48.08], [-8.47, 4.42, 47.86], [-9.7, 6.25, 47.63], [-8.9, 1.64, 46.67], [-6.33, 2.54, 46.99], [-6.98, 4.54, 46.39], [-5.99, 6.47, 46.14], [-8.44, 6.05, 45.86], [-7.17, 1.32, 45.6], [-7.79, 3.29, 44.96], [-5.29, 4.3, 45.01], [-4.86, 6.19, 44.23], [-5.65, 1.54, 44.11], [-8.3, 1.08, 43.8], [-9.41, 3.06, 43.75], [-8.93, 4.97, 43.04], [-6.38, 6.04, 42.87], [-6.78, 1.34, 42.27], [-5.83, 3.28, 42.09], [-8.33, 2.8, 41.85], [-7.38, 4.74, 41.67], [-7.78, 0.05, 41.07], [-5.24, 1.12, 40.9], [-4.72, 3.04, 40.23], [-5.86, 5.0, 40.11], [-8.49, 4.53, 39.83], [-9.63, 6.5, 39.71], [-8.77, 1.79, 39.04], [-6.22, 2.86, 38.87], [-6.97, 4.79, 38.27], [-5.68, 0.1, 38.09], [-8.52, 6.25, 37.85], [-7.23, 1.56, 37.68], [-7.98, 3.5, 37.08], [-5.43, 4.57, 36.9], [-4.92, 6.49, 36.23], [-5.71, 1.82, 36.12], [-8.34, 1.35, 35.83], [-9.48, 3.32, 35.72], [-8.97, 5.24, 35.04], [-6.42, 6.31, 34.87], [-6.84, 1.59, 34.24], [-5.87, 3.52, 34.08], [-8.36, 3.07, 33.86], [-7.42, 5.02, 33.69], [-7.85, 0.28, 33.07], [-5.39, 1.4, 32.73], [-4.75, 3.29, 32.21], [-5.92, 5.22, 32.11], [-8.54, 4.79, 31.82], [-9.37, 0.14, 31.61], [-8.67, 2.07, 31.14], [-5.96, 3.21, 30.54], [-7.15, 5.07, 30.35], [-5.73, 0.21, 30.04], [-8.55, 6.53, 29.85], [-7.21, 1.79, 29.76], [-7.91, 3.7, 29.08]], "largest_force_eV_per_A": 0.062}, "notes_on_the_results": {"warnings": ["HfZrO₄'s bare levels, and so the dipole, are those of its partly filled plane, and may be far from a real surface's. So may the line-up, where the crystals hardly bond."]}, "run_times": ["structure search with the learned potential PET-MAD and D3 (216 atoms): 613 s on 16 vCPUs (AMD EPYC).", "r²SCAN+rVV10 potentials and edges of a bulk crystal in our DFT code, 2 runs (4 to 12 atoms): 4 to 6 s each on 16 vCPUs (AMD EPYC).", "HSE06 band edges of a bulk crystal in our DFT code, 2 runs (4 to 12 atoms): 6 to 9 s each on 16 vCPUs (AMD EPYC).", "r²SCAN+rVV10 relaxation of a slab in our DFT code, 5 runs (96 to 216 atoms): 169 to 2,070 s each on 16 vCPUs (Intel Xeon).", "r²SCAN+rVV10 single point of a slab in our DFT code, 5 runs (96 to 216 atoms): 58 to 377 s each on 16 vCPUs (Intel Xeon)."]}